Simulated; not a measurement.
{"series": "Paramagnetic N on a site of O, at the charge +1, with S = 1", "what_changes": "the host or the site, and with them perhaps the atom that holds the spin", "about": "These values are gathered from the members' own records, and the series may have further members that aren't given here. A pair of members is compared in the methods that have both. The methods disagree on it if two put it in opposite orders, each by more than any stated margin, and it's otherwise too close to tell if one is within that margin. Signs are counted likewise. A percentage is null where the mean size is within the margin. Agreement between methods doesn't show that they're right.", "quantities": [{"quantity": "the isotropic hyperfine coupling of ¹⁴N, in MHz", "methods_and_checks": ["These are calculated by DFT in VASP, in HSE06, a dielectric-dependent PBE0, r²SCAN and PBEsol, all at HSE06's static structure, with no spin–orbit coupling. Even in the hybrids, a small isotropic part can be off by tens of per cent or more for that reason, as each record's tests on radicals show. Each cell has one k-point. For the same spin density a coupling goes as 1/S. Against measured couplings, HSE06's median error in size was 7% for nuclei other than transition-metal guests' own, which passed our check, and 39% for those, which missed it: d³ and d⁵ ions were too small, and the d⁷ and d⁸ ions of Co, Ni and Cu too large."], "members": [{"member": "N_O(+1) in crystalline InGaZnO₄, with Ga and Zn ordered in rows", "note": "on site 1 of O's 4 kinds (2 Ga and 2 Zn at a mean 1.99 Å in the crystal); never the lowest charge", "HSE06": 17.7, "DD-PBE0": 17.4}, {"member": "N_O(+1) in quartz-type GeO₂", "note": "perhaps not the lowest state", "HSE06": 30.7, "DD-PBE0": 34.1}, {"member": "N_O(+1) in rock-salt MgO", "HSE06": 9.46, "DD-PBE0": 10.1}, {"member": "N_O(+1) in rutile SnO₂", "note": "never the lowest charge", "HSE06": 17.8, "DD-PBE0": 17.6}, {"member": "N_O(+1) in wurtzite ZnO", "note": "never the lowest charge", "HSE06": 15.4, "DD-PBE0": 14.9}, {"member": "N_O(+1) in α-quartz SiO₂", "HSE06": 27.0, "DD-PBE0": 32.6}]}, {"quantity": "the net spin in the space that is nearer to the guest than to any other atom, in electrons", "methods_and_checks": ["These are calculated by DFT in VASP, in HSE06, a dielectric-dependent PBE0, r²SCAN and PBEsol, all at HSE06's static structure, with no spin–orbit coupling. Even in the hybrids, a small isotropic part can be off by tens of per cent or more for that reason, as each record's tests on radicals show. Each cell has one k-point. For the same spin density a coupling goes as 1/S. Against measured couplings, HSE06's median error in size was 7% for nuclei other than transition-metal guests' own, which passed our check, and 39% for those, which missed it: d³ and d⁵ ions were too small, and the d⁷ and d⁸ ions of Co, Ni and Cu too large."], "members": [{"member": "N_O(+1) in crystalline InGaZnO₄, with Ga and Zn ordered in rows", "note": "on site 1 of O's 4 kinds (2 Ga and 2 Zn at a mean 1.99 Å in the crystal); never the lowest charge", "HSE06": 1.502, "DD-PBE0": 1.504, "r²SCAN": 1.378, "PBEsol": 1.248}, {"member": "N_O(+1) in quartz-type GeO₂", "note": "perhaps not the lowest state", "HSE06": 1.839, "DD-PBE0": 1.867, "r²SCAN": 1.797, "PBEsol": 1.685}, {"member": "N_O(+1) in rock-salt MgO", "HSE06": 1.524, "DD-PBE0": 1.579, "r²SCAN": 1.43, "PBEsol": 1.283}, {"member": "N_O(+1) in rutile SnO₂", "note": "never the lowest charge", "HSE06": 1.67, "DD-PBE0": 1.668, "r²SCAN": 1.587, "PBEsol": 1.456}, {"member": "N_O(+1) in wurtzite ZnO", "note": "never the lowest charge", "HSE06": 1.43, "DD-PBE0": 1.413, "r²SCAN": 1.209, "PBEsol": 1.023}, {"member": "N_O(+1) in α-quartz SiO₂", "HSE06": 1.762, "DD-PBE0": 1.825, "r²SCAN": 1.703, "PBEsol": 1.576}], "agreement": {"margin": 0.02, "all methods": {"on_each_member's_sign": {"agree": 6, "disagree": 0}, "on_each_pair's_order": {"agree": 15, "disagree": 0}}, "DD-PBE0 against HSE06": {"on_each_member's_sign": {"agree": 6, "disagree": 0}, "on_each_pair's_order": {"agree": 15, "disagree": 0}, "mean_difference": 0.0215, "mean_absolute_difference_as_percent_of_the_mean_size": 1.7, "mean_absolute_difference_in_changes_between_members_as_percent_of_their_mean_size": 20.1}, "r²SCAN against HSE06": {"on_each_member's_sign": {"agree": 6, "disagree": 0}, "on_each_pair's_order": {"agree": 15, "disagree": 0}, "mean_difference": -0.104, "mean_absolute_difference_as_percent_of_the_mean_size": 6.4, "mean_absolute_difference_in_changes_between_members_as_percent_of_their_mean_size": 37.1}, "PBEsol against HSE06": {"on_each_member's_sign": {"agree": 6, "disagree": 0}, "on_each_pair's_order": {"agree": 15, "disagree": 0}, "mean_difference": -0.243, "mean_absolute_difference_as_percent_of_the_mean_size": 15.0, "mean_absolute_difference_in_changes_between_members_as_percent_of_their_mean_size": 50.4}}}]}